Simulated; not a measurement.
{"reaction": "Cu(acac)2 + SiH2Cl2 → Cu(SiHCl2)(acac) + Hacac", "what": "Silylation in the gas: the SiHCl2 of SiH2Cl2 takes the place of acac on Cu, and that leaves with its H.", "abbreviations": {"Hacac": "acetylacetone (enol), C5H8O2", "acac": "acetylacetonate, C5H7O2"}, "about": "One reaction of two uncharged molecules in the gas. The first is a precursor for atomic layer or chemical vapour deposition, a fragment of one or the product of its earlier exchanges, and the other a co-reactant, etchant, by-product or radical that it may meet. Such reactions run where doses overlap, and are only analogues of those on a surface. The reaction was listed by rule, so the same pair may react faster in another way, and its molecules may never have been made. Each is taken as a monomer, though some, such as BH3 and many of Al's, dimerise. Formulas show which atoms are joined, and no multiple bonds.", "method": {"program": "PySCF 2.15.1, in Gaussian basis sets with density fitting. Elements beyond Kr have scalar-relativistic core potentials, and lighter ones no relativity.", "search": "The learned potential OrbMol-v2 searched each molecule's shapes, conformers and spins. It sought the path from random guesses with the bonds half made, and by drawing the free molecules together, and followed each saddle down on both sides. Isomers of one complex are taken to interconvert freely.", "structures": "The lowest few forms of each molecule and the lowest path's saddles were relaxed in ωB97X-D3(BJ), in def2-TZVP with def2-SVP on C and H. So were that path's intermediates, and the reactants' complex and the deepest one where the potential binds them by over 34 kJ/mol, in one whole spin. That functional also gave the harmonic vibrations (by finite differences), the dipoles, the Mayer bond orders and the Hirshfeld charges, whose free atoms are spherical, spin-restricted Hartree–Fock ones.", "energies": "Single points on those structures in def2-TZVPD, with no counterpoise correction. ωB97M-V is the main method, and each molecule has the spin that is lowest in it. Open shells are unrestricted, and so is a singlet saddle, pair's complex or molecule with a partly filled d shell, where ωB97X-D3(BJ) finds that lower. Those states were tested for stability only in that functional, from which the others start. The d⁰ molecules of Cr, Ru and Os were tested too, unless a doubt says otherwise, but are taken as open shells only where all four functionals prefer that by 8 kJ/mol or more, since exact exchange favours it. Other singlet molecules are restricted and untested. r²SCAN has no exact exchange, and usually puts barriers too low. Spin–orbit coupling is left out, but for the levels of free O, OH and halogen atoms, which are from separate first-order PBE0 runs in our DFT code.", "thermal_terms": "Ideal gases at 1 bar, of rigid rotors with unscaled harmonic vibrations, each in one conformer. The entropy of modes under about 100 cm⁻¹ is damped by Grimme's formula. All the methods share these terms.", "rates": "Transition-state theory from the free reactants over each saddle, with Eckart's tunnelling. That is in series with their meeting, as hard spheres 5 Å across, and with the products' parting, by detailed balance with such a meeting (or for a single product, with its falling apart at kT/h). They're forward rates, in the limit of high pressure, with any complex in a steady state. An error of 10 kJ/mol changes one eightfold at 300 °C. The shared entropies' error can be tenfold too, and isn't in the spread."}, "known_errors": ["Against measurements on small molecules, ωB97M-V missed three of our five marks. Its reaction enthalpies are off by 7 kJ/mol on average (8%) in 27 cases with no transition metal, which passed, and by 20 (24%) in 14 with one, which missed. Its 16 rates of abstraction are off threefold on average, which passed. Its 12 other rates are off twentyfold, and their changes between like cases by 106%, which missed. The worst are its only two of transition metals: Ti(NMe2)4 with NH3 is ten million times too slow, for no known reason, and Fe(CO)4 with H2, which changes spin, 20,000 times too fast. Its 20 activation energies are off by 7 kJ/mol (42%), which missed. In that order CCSD(T), which lacks that Ti case, is off by 6%, 16%, elevenfold, eightfold and 21%. Four more cases have no calculated rate. Nearly all the rates are of silanes and germanes, and none is of Mo, W, Ru, Rh or Ir, nor of an exchange between centres, a silylation, an addition to an oxo or a transfer of O.", "In 47 random cases with a rate, most of them small, a separate search from other random starts gave one over ten times higher in 1 (2%), by 300,000 times, and over ten times lower in 2.", "DFT refines only the potential's lowest saddle for a stage, unless that fails. "], "molecules": {"Cu(acac)2": {"spin": "doublet", "reacting_bonds": ["Cu–O 1.92 Å, order 0.58; summed over that group's 2 donor atoms, 1.16"], "charges_e": ["Cu +0.65"], "dipole_D": 0.0, "symmetry_number": 4}, "SiH2Cl2": {"spin": "singlet", "reacting_bonds": ["H–Si 1.47 Å, order 0.94"], "dipole_D": 1.23, "symmetry_number": 2}, "Cu(SiHCl2)(acac)": {"spin": "doublet", "reacting_bonds": ["Cu–Si 2.28 Å, order 0.91"], "charges_e": ["Cu +0.49"], "dipole_D": 5.34, "symmetry_number": 1}, "Hacac": {"spin": "singlet", "reacting_bonds": ["H–O 1.01 Å, order 0.86"], "dipole_D": 3.23, "symmetry_number": 1}}, "reaction_enthalpy_at_298_K_kJ_mol": {"ωB97M-V": 112.6, "PW6B95-D3(BJ)": 109.5, "PBE0-D3(BJ)": 98.2, "r²SCAN-D4": 105.2, "range": "14.4 kJ/mol, 14% of their mean size", "signs": "agree"}, "of_which_zero_point_kJ_mol": 5.1, "reaction_entropy_at_298_K_J_mol_K": 41.4, "ωB97M-V_reaction_free_energy_at_1_bar_kJ_mol": {"100 °C": 97.4, "200 °C": 93.7, "300 °C": 90.1, "400 °C": 86.6}, "paths": [{"whole_spin": "doublet", "tries": 160, "path": "The lowest found. A lower one may exist.", "stages": [{"saddle_between": "the reactants' complex and the products' complex, by descents on the potential, whose saddle is like this one", "imaginary_mode_cm-1": "1368i", "enthalpy_over_the_free_reactants_at_298_K_kJ_mol": {"ωB97M-V": 141.8, "PW6B95-D3(BJ)": 133.9, "PBE0-D3(BJ)": 117.0, "r²SCAN-D4": 109.3, "range": "32.5 kJ/mol, 26% of their mean size", "signs": "agree"}, "of_which_zero_point_kJ_mol": -6.4, "entropy_at_298_K_J_mol_K": -156.8, "parting": ["Cu–O 1.93 Å, order 0.54; summed over that group's 2 donor atoms, 0.63", "H–Si 1.77 Å, order 0.40"], "forming": ["Cu–Si 2.50 Å, order 0.53", "H–O 1.31 Å, order 0.31"], "other_bonds_between_the_two": ["Cu–H 1.80 Å, order 0.21"], "charge_on_the_first_reactants_atoms_e": 0.13, "spin_on_them": 0.84, "structure_Å": "Cu 0.00 0.00 0.00; C -3.36 -2.59 0.04; H -2.83 -3.56 0.07; H -3.59 -2.31 1.08; H -4.28 -2.70 -0.54; C -2.41 -1.57 -0.55; O -1.42 -1.30 0.18; C -2.73 -1.02 -1.82; H -3.71 -1.29 -2.21; C -1.99 -0.12 -2.59; C -2.64 0.51 -3.80; H -2.05 0.27 -4.69; H -3.68 0.19 -3.94; H -2.61 1.61 -3.67; O -0.77 0.24 -2.41; C -1.15 3.19 2.50; H -2.02 3.52 1.91; H -0.61 4.08 2.88; H -1.53 2.60 3.35; C -0.28 2.31 1.64; O -0.85 1.28 1.17; C 1.07 2.67 1.42; H 1.43 3.58 1.88; C 1.97 1.92 0.65; C 3.40 2.38 0.50; H 3.59 3.33 1.03; H 4.07 1.60 0.89; H 3.62 2.50 -0.57; O 1.71 0.83 0.05; Cl 2.81 -1.31 -2.50; Si 1.22 -1.76 -1.28; H 1.79 -2.23 0.01; H 0.03 -0.53 -1.72; Cl 0.24 -3.39 -2.09"}], "lowest_complexes_found": [{"what": "the reactants' complex", "enthalpy_over_the_free_reactants_at_298_K_kJ_mol": {"ωB97M-V": -26.8, "PW6B95-D3(BJ)": -25.4, "PBE0-D3(BJ)": -24.3, "r²SCAN-D4": -23.7, "range": "3.1 kJ/mol, 12% of their mean size", "signs": "agree"}, "entropy_at_298_K_J_mol_K": -150.3, "parting": ["Cu–O 1.93 Å, order 0.59; summed over that group's 2 donor atoms, 1.16", "H–Si 1.47 Å, order 0.94"], "forming": ["Cu–Si 3.63 Å, order 0.00", "H–O 2.69 Å, order 0.00"], "charge_on_the_first_reactants_atoms_e": 0.02, "spin_on_them": 1.0}]}], "rates": {"°C": [100, 200, 300, 400], "log10_rate_constant_cm3_per_molecule_and_s": {"ωB97M-V": [-34.1, -30.1, -27.4, -25.5], "PW6B95-D3(BJ)": [-33.0, -29.2, -26.7, -24.9], "PBE0-D3(BJ)": [-30.7, -27.3, -25.1, -23.5], "r²SCAN-D4": [-29.9, -26.7, -24.6, -23.1], "range": [4.2, 3.4, 2.8, 2.4]}, "ωB97M-V_log10_chance_per_collision": [-24.5, -20.5, -17.9, -16.0], "ωB97M-V_limited_at_300_°C_by": "a saddle", "ωB97M-V_tunnelling_factor_at_the_highest_saddle": [3.4, 2.1, 1.7, 1.4]}, "run_times": ["search over shapes, conformers and spins, with the learned potential OrbMol-v2 (29 atoms): 70 s on 16 vCPUs (Intel Xeon).", "ωB97X-D3(BJ) relaxations and vibrations, and single points in four functionals, in PySCF, 2 runs (19 to 29 atoms): 3,064 to 5,651 s each on 16 vCPUs (AMD EPYC).", "search over shapes, conformers and spins, with the learned potential OrbMol-v2, 3 runs (5 to 19 atoms): 13 to 67 s each on 4 vCPUs (AMD EPYC, Intel Xeon).", "ωB97X-D3(BJ) relaxations and vibrations, and single points in four functionals, in PySCF (5 atoms): 66 s on 4 vCPUs (AMD EPYC).", "ωB97X-D3(BJ) relaxations and vibrations, and single points in four functionals, in PySCF (15 atoms): 399 s on 8 vCPUs (AMD EPYC).", "search for a reaction's path, with the learned potential OrbMol-v2, 2 runs (34 atoms): 1,617 to 1,800 s each on 16 vCPUs (AMD EPYC).", "ωB97X-D3(BJ) saddle search and vibrations, and single points in four functionals, in PySCF (34 atoms): 16,522 s on 32 vCPUs (AMD EPYC).", "ωB97X-D3(BJ) relaxation of a complex, its vibrations, and single points in four functionals, in PySCF (34 atoms): 15,748 s on 32 vCPUs (AMD EPYC)."]}